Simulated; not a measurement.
{"title": "Diffusion of S through ZrSi₂, as an interstitial", "series": ["Light impurities in ZrSi₂, between the sites", "S in silicides, between the sites"], "method": "Plane-wave PAW DFT in VASP 6.6.1, in a neutral periodic cell of the ideal crystal, of fixed size, with no spin–orbit coupling. The supercells have no spin, though PBEsol tested the guest's main structures for a moment. The learned potentials PET-MAD-S 1.6 and PET-OMat-S 1.0 proposed structures and shaped the optimiser's steps, and give none of the values. r²SCAN relaxed them with quicker settings: a coarse 2×2×2 k-mesh, a smearing of 0.2 eV, a cutoff of 400 eV, and softer PAW datasets, some with fewer semicore shells. Those also gave the guest's force constants, by central differences with the host held still. Its final energies are single points at 500 eV, with the recommended or harder datasets, on a 4×4×4 mesh in the coarse mesh's density (Harris's energy), extrapolated from a smearing of 0.1 eV to none. For those each structure was given any symmetry that it had within 0.1 Å, and stretched to those datasets' lattice, which was relaxed at 800 eV. r²SCAN+rVV10, PBEsol and RPBE gave single points at those structures on the coarse mesh, stretched to each one's own lattice (for r²SCAN+rVV10 only to first order, by the pressure), and take r²SCAN's correction for the mesh and its force constants. Each relaxed its own gases and elements.", "search": "Between them the potentials found 28 forms and tried 237 paths. r²SCAN's runs on those that could matter numbered 67 for single points, 2 for relaxations and 10 for searches for saddles. Each new saddle that converged was followed down to its ends. Twenty random cases were searched again, harder and from another seed but with the same potentials. They gave no path that was over 0.02 eV (1%) lower. The guest may push out a host atom that stays near, but the crystal has no other defect. In a real film, grain boundaries are often much faster than the lattice.", "definitions": "A migration barrier is the highest saddle of the lowest path found on which the guest can travel without end in those directions, over its lowest form. Directions are on the conventional cell's three axes. The diffusivity is a lone interstitial's, from harmonic transition-state theory for each hop found, summed over the crystal's network of them. It counts only the guest's own vibrations, and leaves out the host's, tunnelling, recrossing, expansion, melting and changes of phase. The theory fails where a barrier is under a few kT, and an error of 0.1 eV is 0.75 decades at 400 °C. The activation energy and D₀ are those of the tangent to ln D against 1/kT. The permeability is the interstitials' steady flux times a film's thickness, with 1 bar of each named gas on one side and no guest on the other. It assumes a dilute solution, surfaces in equilibrium with the gases, and that no compound of the guest forms, so under a reactive gas it's only a coefficient, to be scaled down to the guest's real activity. A relaxation volume is the defect's swelling of the crystal at a fixed shape: the rise in the cell's pressure times its volume, over the bulk modulus for an even scaling of the perfect crystal. A free crystal's can differ much where the crystal is anisotropic or its atoms shift under pressure, and a small one even in sign. The strain energy is roughly what the even swelling would release, and hasn't been taken off.", "known_errors": "We found no sound measurement for this sort of guest and host, so these values are unchecked. In tests, a still finer mesh moved barriers by up to 0.04 eV (3%) in eight cases, harder datasets at 600 eV by up to 0.01 eV (1%) in six, and a self-consistent density by as much in five. The fine mesh's own correction can be 0.2 eV (about 10%), so the path that the coarse one chose may not be quite the lowest. The cell's size wasn't tested. Relaxation volumes come from the coarse mesh, and were up to 12% off for five interstitials, and probably about 20% for copper's vacancy, though one doubtful test gave 50%. A hop that seemed to lie well under the highest had only one single point, which can miss its top.", "host": {"name": "ZrSi₂", "structure": "ZrSi₂ type (C49)", "space_group": "Cmcm (63)", "r²SCAN lattice constants, Å": [3.688, 14.867, 3.666], "r²SCAN bulk modulus, under a uniform stretch with no relaxation, GPa": 136, "supercell": "120 sites, about 14 Å or more from their images", "formation energy, eV per atom": {"r²SCAN": -0.66, "r²SCAN+rVV10": -0.68, "PBEsol": -0.76, "RPBE": -0.63}, "r²SCAN mean Bader charges, e": {"Zr": 1.41, "Si": -0.71}}, "traps": "In r²SCAN, the Si vacancy binds this guest by 3.66 eV. In r²SCAN, the Zr vacancy binds this guest by 2.38 eV. That vacancy isn't a plain one: with the guest a host atom leaves its site. With vacancies in equilibrium, r²SCAN has at most about 10^-21 of the guests as interstitials at 400 °C. So a measured diffusivity would be that much lower, unless the guest moves faster with vacancies, which wasn't calculated. Such traps lower the effective diffusivity, but not the steady permeation by interstitials.", "values": {"migration barrier along [1 0 0], eV": {"note": "In PBEsol this barrier is an estimate, as the highest hop there has no final energy. That hop keeps its height, with the quicker settings, relative to the nearest saddle in energy that has one.", "static": {"r²SCAN": 1.11, "r²SCAN+rVV10": 1.13, "PBEsol": 1.08, "RPBE": 0.99}, "with zero-point energies": {"r²SCAN": 1.1, "r²SCAN+rVV10": 1.12, "PBEsol": 1.07, "RPBE": 0.98}}, "migration barrier within the (0 1 0) plane, eV": {"note": "In PBEsol this barrier is an estimate, as the highest hop there has no final energy. That hop keeps its height, with the quicker settings, relative to the nearest saddle in energy that has one.", "static": {"r²SCAN": 1.15, "r²SCAN+rVV10": 1.17, "PBEsol": 1.08, "RPBE": 1.02}, "with zero-point energies": {"r²SCAN": 1.13, "r²SCAN+rVV10": 1.16, "PBEsol": 1.07, "RPBE": 1.01}}, "migration barrier in all three dimensions, eV": {"static": {"r²SCAN": 2.27, "r²SCAN+rVV10": 2.32, "PBEsol": 2.26, "RPBE": 2.08}, "with zero-point energies": {"r²SCAN": 2.28, "r²SCAN+rVV10": 2.33, "PBEsol": 2.27, "RPBE": 2.09}}, "agreement": "r²SCAN, r²SCAN+rVV10, PBEsol and RPBE put the lowest static barrier from 0.99 to 1.13 eV, a spread of 13% of r²SCAN's value.", "diffusivity in the fastest direction": {"direction, in r²SCAN at 400 °C": "along [1 0 0]", "log₁₀ D, with D in m²/s": {"100 °C": {"r²SCAN": -21.5, "r²SCAN+rVV10": -21.8, "PBEsol": -21.2, "RPBE": -19.9}, "400 °C": {"r²SCAN": -15.0, "r²SCAN+rVV10": -15.2, "PBEsol": -14.8, "RPBE": -14.1}, "800 °C": {"r²SCAN": -12.0, "r²SCAN+rVV10": -12.2, "PBEsol": -11.9, "RPBE": -11.4}}, "activation energy at 400 °C, eV": {"r²SCAN": 1.07, "r²SCAN+rVV10": 1.09, "PBEsol": 1.05, "RPBE": 0.96}, "log₁₀ D₀ at 400 °C, with D₀ in m²/s": {"r²SCAN": -7.0, "r²SCAN+rVV10": -7.0, "PBEsol": -6.9, "RPBE": -6.9}}, "diffusivity in the slowest direction": {"direction, in r²SCAN at 400 °C": "along [0 1 0]", "log₁₀ D, with D in m²/s": {"100 °C": {"r²SCAN": -37.4, "r²SCAN+rVV10": -38.1, "PBEsol": -37.2, "RPBE": -34.8}, "400 °C": {"r²SCAN": -23.8, "r²SCAN+rVV10": -24.1, "PBEsol": -23.6, "RPBE": -22.3}, "800 °C": {"r²SCAN": -17.5, "r²SCAN+rVV10": -17.7, "PBEsol": -17.4, "RPBE": -16.6}}, "activation energy at 400 °C, eV": {"r²SCAN": 2.26, "r²SCAN+rVV10": 2.31, "PBEsol": 2.24, "RPBE": 2.07}, "log₁₀ D₀ at 400 °C, with D₀ in m²/s": {"r²SCAN": -6.8, "r²SCAN+rVV10": -6.8, "PBEsol": -6.9, "RPBE": -6.8}}, "log₁₀ of the permeability in the fastest direction, in atoms m⁻¹ s⁻¹": {"under S₂": {"100 °C": {"r²SCAN": -32.3, "r²SCAN+rVV10": -30.6, "PBEsol": -28.3, "RPBE": -33.5}, "400 °C": {"r²SCAN": -10.2, "r²SCAN+rVV10": -9.2, "PBEsol": -7.9, "RPBE": -10.8}, "800 °C": {"r²SCAN": 0.2, "r²SCAN+rVV10": 0.7, "PBEsol": 1.6, "RPBE": -0.2}}, "under H₂S and H₂": {"100 °C": {"r²SCAN": -40.2, "r²SCAN+rVV10": -38.5, "PBEsol": -38.3, "RPBE": -40.9}, "400 °C": {"r²SCAN": -13.5, "r²SCAN+rVV10": -12.6, "PBEsol": -12.4, "RPBE": -13.8}, "800 °C": {"r²SCAN": -1.0, "r²SCAN+rVV10": -0.4, "PBEsol": -0.3, "RPBE": -1.2}}}}, "the lowest form, in r²SCAN": {"form": "The guest is on a site of Si, 0.42 Å from its centre. An atom of Si (2.4 Å from the guest) lies off the sites, or shares one.", "guest's nearest atoms' distances, Å": {"Si": [2.42, 2.48, 2.48], "Zr": [2.66, 2.77, 2.77, 3.11]}, "guest's Bader charge, e": -1.2, "guest's Bader volume, Å³": 18.9, "quanta of the guest's vibrations, meV": [24, 25, 31], "relaxation volume, Å³": 17.4, "strain energy of the fixed cell, eV": 0.06, "atoms around the guest (x y z from it, Å)": "Si 2.31 0.70 0.00; Si -1.58 -0.06 -1.91; Si -1.58 -0.06 1.91; Zr -1.49 -2.20 0.00; Zr 0.40 2.04 -1.83; Zr 0.40 2.04 1.83; Zr 2.32 -2.08 0.00; Si 2.30 -0.08 -2.16; Si 2.30 -0.08 2.16; Si -1.45 2.93 0.00; Si -3.32 -0.07 0.00"}, "the highest saddle for travel along [1 0 0], in r²SCAN": {"on a hop in which": "an atom of Si moves 1.84 Å and an atom of Si moves 1.82 Å", "form": "The guest is on a site of Si, 0.35 Å from its centre. Site with no atom of its own within 0.7 Å: Si (2.8 Å from the guest). An atom of Si (2.3 Å from the guest) lies off the sites, or shares one. An atom of Si (3.8 Å from the guest) lies off the sites, or shares one.", "guest's nearest atoms' distances, Å": {"Si": [2.32, 2.53, 2.57, 3.02], "Zr": [2.7, 2.74, 2.76]}, "guest's Bader charge, e": -1.18, "guest's Bader volume, Å³": 19.1, "quanta of the guest's vibrations, meV": [22, 26, 29], "relaxation volume, Å³": 20.7, "strain energy of the fixed cell, eV": 0.09, "atoms around the guest (x y z from it, Å)": "Si 2.18 0.31 -0.75; Si -1.70 -0.08 -1.88; Si -1.67 -0.08 1.95; Zr -1.57 -2.20 0.02; Zr 0.30 2.01 1.85; Zr 0.25 2.04 -1.83; Si 2.29 -0.07 1.97; Zr 2.25 -2.21 0.08; Si -1.55 2.90 0.02; Si -3.40 -0.08 0.03"}, "the highest saddle for travel within the (0 1 0) plane, in r²SCAN": {"on a hop in which": "an atom of Si moves 1.86 Å and an atom of Si moves 1.83 Å", "form": "The guest is on a site of Si, 0.23 Å from its centre. Site with no atom of its own within 0.7 Å: Si (2.8 Å from the guest). An atom of Si (2.3 Å from the guest) lies off the sites, or shares one. An atom of Si (3.8 Å from the guest) lies off the sites, or shares one.", "guest's nearest atoms' distances, Å": {"Si": [2.28, 2.58, 2.67, 2.91], "Zr": [2.71, 2.75, 2.88]}, "guest's Bader charge, e": -1.17, "guest's Bader volume, Å³": 19.1, "quanta of the guest's vibrations, meV": [16, 26, 28], "relaxation volume, Å³": 21.2, "strain energy of the fixed cell, eV": 0.1, "atoms around the guest (x y z from it, Å)": "Si -0.89 -0.38 2.06; Si 1.90 0.04 -1.75; Si -2.01 0.04 -1.77; Zr -0.07 2.14 -1.66; Zr 1.81 -2.06 0.20; Zr -1.96 -2.10 0.15; Si 1.96 0.03 2.15; Zr 0.00 2.15 2.06; Si -0.06 -2.92 -1.65; Si 1.77 2.98 0.21; Si -0.06 0.01 -3.48"}, "the highest saddle for travel in all three dimensions, in r²SCAN": {"on a hop in which": "the guest moves 2.66 Å, an atom of Si moves 2.35 Å, an atom of Si moves 2.18 Å and an atom of Si moves 2.16 Å", "form": "The guest lies 1.02 Å from the nearest site, which is one of Si. Sites with no atom of their own within 0.7 Å: Si (1.0 Å from the guest), Si (1.4 Å from the guest), Si (3.0 Å from the guest). An atom of Si (2.1 Å from the guest) lies off the sites, or shares one. An atom of Si (2.8 Å from the guest) lies off the sites, or shares one. An atom of Si (3.5 Å from the guest) lies off the sites, or shares one.", "guest's nearest atoms' distances, Å": {"Si": [2.1, 2.68], "Zr": [2.58, 2.58, 2.67, 2.67]}, "guest's Bader charge, e": -1.53, "guest's Bader volume, Å³": 19.3, "quanta of the guest's vibrations, meV": [32, 35, 49], "relaxation volume, Å³": 25.3, "strain energy of the fixed cell, eV": 0.13, "atoms around the guest (x y z from it, Å)": "Si 0.00 0.33 -2.07; Zr 1.83 1.63 0.78; Zr -1.83 1.63 0.78; Zr -1.86 -1.55 -1.13; Zr 1.86 -1.55 -1.13; Si 0.00 0.68 2.59; Si 0.00 -2.69 0.78; Si 0.00 -1.79 -3.05"}, "path": {"about": "These hops can be repeated without end, with any steps between forms that differ by under 0.35 Å, which are taken to have no barrier and aren't listed. Energies here are r²SCAN's with the quicker settings, which can be 0.1 eV or more off, over form A, which is the lowest. A form with no energy wasn't fully relaxed in DFT, and its shape may be a learned potential's.", "forms": {"A": {"energy, eV": 0.0, "form": "The guest is on a site of Si, 0.42 Å from its centre. An atom of Si (2.4 Å from the guest) lies off the sites, or shares one.", "guest's nearest atoms' distances, Å": {"Si": [2.42, 2.48, 2.48], "Zr": [2.66, 2.77, 2.77, 3.11]}}, "B": {"energy, eV": 0.08, "form": "The guest is on a site of Si, 0.42 Å from its centre. An atom of Si (2.4 Å from the guest) lies off the sites, or shares one.", "guest's nearest atoms' distances, Å": {"Si": [2.39, 2.48, 2.48], "Zr": [2.65, 2.79, 2.79, 3.09]}}, "C": {"energy, eV": null, "form": "The guest is on a site of Si, 0.04 Å from its centre. An atom of Si (4.2 Å from the guest) lies off the sites, or shares one.", "guest's nearest atoms' distances, Å": {"Si": [2.56, 2.74, 2.77, 2.8], "Zr": [2.73, 2.76, 2.8, 2.82]}}}, "hops": [{"from": "A", "to": "B", "in which": "the guest moves 2.01 Å, an atom of Si moves 1.96 Å and an atom of Si moves 1.95 Å", "top, eV": 1.1}, {"from": "B", "to": "A", "in which": "the guest moves 2.01 Å, an atom of Si moves 1.96 Å and an atom of Si moves 1.95 Å", "top, eV": 1.1}, {"from": "A", "to": "C", "in which": "an atom of Si moves 1.84 Å and an atom of Si moves 1.82 Å", "top, eV": 1.08}, {"from": "C", "to": "C", "in which": "an atom of Si moves 1.8 Å and an atom of Si moves 1.8 Å", "top, eV": 1.02}, {"from": "C", "to": "A", "in which": "an atom of Si moves 1.84 Å and an atom of Si moves 1.82 Å", "top, eV": 1.08}]}, "notes_on_the_results": {"doubts": ["At a limiting saddle it's mostly the host's atoms that move, so its prefactor assumes a quantum of 20 meV for them."]}, "run_times": ["a perfect crystal, relaxed in r²SCAN in VASP, 4 runs (2 to 6 atoms): 74 to 1,151 s each on 32 vCPUs (AMD EPYC, Intel Xeon).", "a perfect crystal, relaxed in PBEsol in VASP, 3 runs (2 to 6 atoms): 35 to 1,003 s each on 32 vCPUs (AMD EPYC).", "a perfect crystal, relaxed in RPBE in VASP, 3 runs (2 to 6 atoms): 33 to 723 s each on 32 vCPUs (AMD EPYC, Intel Xeon).", "a perfect crystal, relaxed in r²SCAN+rVV10 in VASP, 3 runs (2 to 6 atoms): 77 to 1,486 s each on 32 vCPUs (AMD EPYC).", "a reference gas, relaxed in r²SCAN in VASP, with its vibrations, 3 runs (2 to 3 atoms): 197 to 384 s each on 16 vCPUs (AMD EPYC).", "a reference gas, relaxed in PBEsol in VASP, with its vibrations, 3 runs (2 to 3 atoms): 159 to 232 s each on 16 vCPUs (AMD EPYC).", "a reference gas, relaxed in RPBE in VASP, with its vibrations, 3 runs (2 to 3 atoms): 90 to 222 s each on 16 vCPUs (AMD EPYC, Intel Xeon).", "a reference gas, relaxed in r²SCAN+rVV10 in VASP, with its vibrations, 3 runs (2 to 3 atoms): 550 to 1,131 s each on 16 vCPUs (AMD EPYC, Intel Xeon).", "single points in r²SCAN and r²SCAN+rVV10 in VASP, with Bader charges by critic2, and r²SCAN's levels on the fine mesh, 9 runs (120 to 121 atoms): 3,557 to 9,093 s each on 32 vCPUs (AMD EPYC, Intel Xeon).", "a PBEsol single point in VASP, on the coarse mesh, 9 runs (120 to 121 atoms): 716 to 1,083 s each on 16 vCPUs (AMD EPYC, Intel Xeon).", "a RPBE single point in VASP, on the coarse mesh, 9 runs (120 to 121 atoms): 736 to 2,780 s each on 16 vCPUs (AMD EPYC, Intel Xeon).", "a search for forms and paths with the learned potential PET-MAD-S 1.6, which only proposes structures (121 atoms): 2,235 s on 8 vCPUs (AMD EPYC).", "a search for forms and paths with the learned potential PET-OMat-S 1.0, which only proposes structures (121 atoms): 2,129 s on 8 vCPUs (AMD EPYC).", "the choice of the next runs, with any further paths from the learned potential PET-MAD-S 1.6, 8 runs: 3 to 496 s each on 4 vCPUs (AMD EPYC).", "a r²SCAN single point in VASP, to screen a proposed structure, 67 runs (121 atoms): 593 to 2,436 s each on 16 vCPUs (AMD EPYC, Intel Xeon).", "a r²SCAN relaxation in VASP, with the guest's force constants, 2 runs (121 atoms): 2,815 to 4,314 s each on 32 vCPUs (AMD EPYC).", "a r²SCAN search for a saddle in VASP, with the guest's force constants and a descent to its ends, 10 runs (121 atoms): 5,040 to 20,791 s each on 32 vCPUs (AMD EPYC, Intel Xeon).", "PBEsol single points in VASP, with and without spin, 2 runs (121 atoms): 2,070 to 2,800 s each on 16 vCPUs (AMD EPYC, Intel Xeon)."]}